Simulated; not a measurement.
{"film": "amorphous InGaZnO₄ (cooled at 270 K/ps)", "defect": "an added O₂ molecule", "series": "O₂ molecules in amorphous InGaZnO₄ (cooled at 270 K/ps), from site to site", "method": "Plane-wave PAW DFT in our DFT code, at the one k-point (¼, ¼, ¼) and at the film's own fixed lattice. r²SCAN found the structures, with the middle of a smooth cutoff at 330 eV in the searches and then at 540 eV. HSE06, DD-PBE0 and HISS are single points at those structures, at 510 eV. DD-PBE0 has 1/ε∞ = 0.279 of exact exchange, by the film's calculated ε∞, and HISS is a double range-separated hybrid. An even number of electrons was relaxed without spin, and then tested for a lower magnetic state in r²SCAN, but not in the hybrids. \"HSE06, relaxed\" is no single point, but has each structure converged again in HSE06. At each charge DFT relaxed starting structures about the site. Where a first round of those gave a form of the wanted sort, with an even number of electrons, a learned potential proposed more. The lowest form of that sort was taken, which needn't be the lowest in the cell. Where hops were searched, it then settled, step by step, into any lower minimum that it reaches with its charge kept, either over less than 0.2 eV or, if that minimum is no hop away, by a way no higher than its lowest hop. The film wasn't annealed about it. The two added O stay bonded: as a molecule at 0, a superoxide at −1 and a peroxide at −2. Unlike other even forms, the molecule was relaxed with spin, as a triplet, and has to keep at least 1.4 of its spin of 2 on its own atoms. Two separate added O may lie lower, and so may the charge −4, as two oxide ions. The first starts lay within about 3.5 Å of the chosen O, and were followed wherever they relaxed to. No dispersion correction was added, which would lower a molecule's energy in the film. Its turning and rattling are treated as harmonic vibrations, which is crude in a wide void. A hop moves the defect by over 1.5 Å, or changes which anions are bonded to each other. It keeps its charge all the way, and in r²SCAN has a barrier back of at least 0.15 eV. Ways on which the charge leaves for a band weren't aimed at, and don't count. A hop may only cross the void that it's in, and leaving that can take several times as much, so the lowest doesn't show how mobile it is. It starts beside its cell's widest void, so the barriers to leaving that are probably higher than those between narrower places. Only the triplet's moves to other voids were aimed at, and at most sites only to those in which the molecule has at least 1.6 of its spin. That shuts out narrow voids, and any where it shares its spin with the film's O. A way counts if it keeps 1.4 at every minimum, though it may have less at a saddle. Splitting, or bonding to the film's O as a singlet, may be easier. A hop's barrier is r²SCAN's highest saddle over the start, with no zero-point energy or correction for images. Where it has several, those within 0.1 eV of that one were tested too, and some lower ones, as where its prefactor is large. Its rate adds the waiting time over any of them that lengthens the wait by a quarter or more in some method. An untested one may still be the slowest. A rate is along that one way, and counts no time in any minimum but the start. A hop's end may fall further. A single hop may be undone, so these aren't the activation energies of diffusion. Climbing-image nudged elastic bands (NEBs) ran towards the likeliest neighbouring minima. A saddle was sought at each hump, and any that converged was relaxed down both sides, until saddles, or NEBs with no hump, joined the two ends, or a few rounds had run. The lowest hops found are given, with each sort of end in turn. Rates are from harmonic transition-state theory with quantum modes and no thermal expansion, times Skodje and Truhlar's tunnelling factor for a parabolic barrier. A prefactor is one saddle's rate divided by exp(−barrier/kT), so it includes the zero-point energy, which the barrier leaves out. Every method's rate has r²SCAN's prefactor, in which any other mode within 15 cm⁻¹ of zero counts as 15. The modes are the whole cell's, at the lower cutoff. Structures and charges are r²SCAN's. A way that was still unjoined after a few rounds of NEBs was dropped, unless those put it under every joined hop, in which case more were run. In, Ga and Zn count as bonded to O, F or N within 2.65, 2.35 and 2.5 Å, and to Cl within 0.35 more. Two anions are bonded within 2.1 Å, or 2.3 with Cl. A metal's count of O leaves out an added O₂. Its bond to O is broken or made if it passes that length by 0.15 Å on both sides.", "film's_making": "The film is modelled by 8 cubic, periodic and stoichiometric cells of 168 atoms, with no surface and no hydrogen of their own. A learned potential cooled each from a melt, at 270 K/ps from 1,900 to 700 K, at no pressure. r²SCAN relaxed the cells to zero pressure, though a cube keeps a shear stress of about 1 GPa, and aged them: it put a vacancy (neutral, and +2) or a proton at each O, or a hydride beside each metal atom, relaxed, undid that and relaxed again, and kept any form that was over 0.04 eV lower with no O–O or metal–metal bond. A wider search can still find lower ones. A sputtered or ALD film isn't made so, and its structure may differ.", "known_errors": "At 14 sites of seven such defects in two compositions, r²SCAN's search was repeated with about twice the starts and paths. Two, of F and Cl in an O's place, found lower starts and hadn't ended. Of the others' 14 lowest barriers, eight stayed within 0.05 eV, and six fell, by 3 to 23%, so a lower hop is often missed. Converged again in cells four times as large, in r²SCAN at the lower cutoff, 13 barriers moved by 0.06 eV (root mean square; 4% of their mean), and one of them by about 20%. Another, which moves 26 atoms, didn't converge there. At the same structures, 94 r²SCAN barriers, none of them O₂'s, differed in VASP by 0.05 eV (root mean square; 4% of their mean), and the oxide ion's by 9%. Against the RPA at the same structures, 131 barriers of F, Cl, N₂ and the oxide ion differed by 8% in r²SCAN, 4% in HSE06, 5% in DD-PBE0 and 14% in HISS (root mean squares, over their mean of 1.3 eV). These defects' prefactors weren't tested, and nor was the harmonic approximation.", "lab_check": "We know of no measured barrier or rate that is surely this defect's, so these values are unchecked.", "cell": {"atoms": "In24 Ga24 Zn24 O96", "side_Å": 12.91, "film's_density_g/cm³": 5.75}, "site": "cell 6, site 97, an O that was chosen beside its cell's widest void", "charges": [{"charge": "0", "start": {"it_is": "a triplet O₂ molecule", "bonds": ["O–O at 1.221 Å"], "its_anions": [{"atom": "O", "its_metals_(and_how_many_O_each_has)": "In at 2.60 Å (5 O)", "Bader_charge_e": -0.08, "spin": 0.89}, {"atom": "O", "its_metals_(and_how_many_O_each_has)": "Zn at 2.37 Å (4 O)", "Bader_charge_e": -0.15, "spin": 0.79}]}, "other_charges'_lowest_forms,_with_electrons_at_the_conduction_edge": {"−1": {"away_Å": 2.2, "over_this_start,_with_that_move_but_no_barrier_eV": {"r²SCAN": -0.71, "HSE06": -1.05, "DD-PBE0": -1.48, "HISS": -1.56, "HSE06, relaxed": -1.03}}, "−2": {"away_Å": 2.2, "over_this_start,_with_that_move_but_no_barrier_eV": {"r²SCAN": -1.08, "HSE06": -1.62, "DD-PBE0": -2.48, "HISS": -2.6, "HSE06, relaxed": -1.64}}}, "search": "12 relaxations at neighbouring places, 18 NEBs and 21 saddles, some of which may be the same", "hops": [{"hop": "O₂ moves to another place", "its_move_Å": 1.85, "saddles_on_the_way": 4, "film's_change": {"furthest_move": "O by 2.01 Å", "move_over_0.5_Å": "10 O, 5 In and 3 Zn", "bonds_broken": "6 In–O and 3 Zn–O", "bonds_made": "6 In–O, 1 Ga–O and 2 Zn–O"}, "saddle": {"its_unstable_mode_moves_most": "O", "bonds": ["O–O at 1.216 Å"], "its_anions": [{"atom": "O", "its_metals_(and_how_many_O_each_has)": "In at 2.59 Å (5 O)", "Bader_charge_e": -0.09, "spin": 0.87}, {"atom": "O", "its_metals_(and_how_many_O_each_has)": "Zn at 2.34 Å (3 O)", "Bader_charge_e": -0.07, "spin": 0.87}], "moving_O's_metals": "Ga at 1.78 Å (4 O), Zn at 1.89 Å (4 O)", "atoms_within_3.5_Å_of_the_moving_O_xyz": "O 0.00 0.00 0.00; Ga 1.63 0.44 -0.55; Zn -1.28 -0.10 1.38; O 0.66 -2.58 0.41; O 1.15 1.45 -2.11; In -0.87 -1.36 -2.48; O -2.02 -1.99 -0.96; O 2.64 -0.92 -1.26; O -1.43 1.59 2.31; O -1.53 2.56 -1.02; O 0.90 -2.97 -0.71; In -0.67 2.95 0.99; Ga -0.57 1.86 -2.52; O -0.84 -1.56 2.68; O -3.14 0.36 0.68; O 2.82 1.65 0.29; Zn -2.90 1.04 -1.18; O -1.79 0.49 -2.73; Zn 0.89 -0.73 3.19", "imaginary_wavenumber_cm⁻¹": 71}, "end": {"it_is": "a triplet O₂ molecule", "bonds": ["O–O at 1.213 Å"], "its_anions": [{"atom": "O", "its_metals_(and_how_many_O_each_has)": "Zn at 2.35 Å (3 O)", "Bader_charge_e": -0.05, "spin": 0.92}, {"atom": "O", "its_metals_(and_how_many_O_each_has)": "In at 2.61 Å (5 O)", "Bader_charge_e": -0.09, "spin": 0.87}]}, "end_over_the_start_eV": {"r²SCAN": -0.08, "HSE06": -0.18, "DD-PBE0": -0.2, "HISS": -0.26, "HSE06, relaxed": -0.15}, "barrier_eV": {"r²SCAN": 0.45, "HSE06": 0.34, "DD-PBE0": 0.31, "HSE06, relaxed": 0.37}, "barrier's_range_across_methods": {"eV": 0.23, "percent_of_their_mean": 69}, "zero-point_change_eV": 0.06, "other_saddles_that_slow_it": [{"over_r²SCAN's_highest_eV": {"r²SCAN": -0.09, "HSE06": -0.06, "DD-PBE0": -0.04, "HISS": 0.04}, "imaginary_wavenumber_cm⁻¹": 72, "zero-point_change_eV": 0.01, "prefactor_THz": {"100 °C": 1.6, "250 °C": 1.8, "400 °C": 1.9}}], "rates": {"100 °C": {"prefactor_THz": 0.52, "log10_of_the_rate_per_second": {"r²SCAN": 5.6, "HSE06": 7.1, "DD-PBE0": 7.4, "HISS": 8.5, "HSE06, relaxed": 6.7}, "range_in_decades": 2.8}, "250 °C": {"prefactor_THz": 0.73, "log10_of_the_rate_per_second": {"r²SCAN": 7.5, "HSE06": 8.5, "DD-PBE0": 8.8, "HISS": 9.5, "HSE06, relaxed": 8.2}, "range_in_decades": 2.0}, "400 °C": {"prefactor_THz": 0.84, "log10_of_the_rate_per_second": {"r²SCAN": 8.5, "HSE06": 9.3, "DD-PBE0": 9.5, "HISS": 10.0, "HSE06, relaxed": 9.1}, "range_in_decades": 1.5}}, "notes": ["Its rates count the other saddle given too, while the barrier and the prefactor beside them are those of r²SCAN's highest alone. A height over it is from single points at both saddles, as the search left them, with spin. Relaxed HSE06 takes HSE06's.", "Much of the cell rearranges on the way, so its barrier and prefactor may depend strongly on the cell's size."]}], "notes": ["r²SCAN's search also met a minimum 0.21 eV under the start, with the defect 6.3 Å away and 7 of the atoms moved by over 0.5 Å.", "In r²SCAN, HSE06, DD-PBE0, HISS and relaxed HSE06, another charge's lowest form lies under the top of every hop that was found, so it may sooner change its charge in a film that has free electrons. Doing so in place may take more."]}], "note_on_the_runs": "A run of rough relaxations has up to four, with the time of all and the steps of the longest.", "run_times": ["rough r²SCAN relaxations of a search, in our DFT code, 3 runs (170 atoms): 1,203 to 1,674 s each on 8 vCPUs (AMD EPYC, Intel Xeon).", "rough r²SCAN bands, with their saddles and descents, in our DFT code, 18 runs (170 atoms): 460 to 9,998 s each on 8 vCPUs (AMD EPYC, Intel Xeon).", "r²SCAN saddle search and single point, in our DFT code (170 atoms): 952 s on 16 vCPUs (Intel Xeon).", "single points in HSE06, DD-PBE0, HISS, with the search for lower states, in our DFT code, 2 runs (170 atoms): 194 to 351 s each on one H100.", "HSE06 saddle search and single point, in our DFT code (170 atoms): 131 s on one H100.", "r²SCAN relaxation and single point, in our DFT code (170 atoms): 877 s on 16 vCPUs (Intel Xeon).", "HSE06 relaxation and single point, in our DFT code (170 atoms): 84 s on one H100.", "the whole cell's rough r²SCAN force constants, by finite differences, in our DFT code, 5 runs (170 atoms): 333 to 404 s each on one H100.", "single points in r²SCAN, HSE06, DD-PBE0, HISS, with the search for lower states, in our DFT code, 7 runs (170 atoms): 186 to 293 s each on one H100."]}